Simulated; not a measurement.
{"property": "how strain changes a point defect's energies", "host": "crystalline InGaZnO4 with Ga and Zn ordered", "formula": "InGaZnO4", "defect": "Li on a site of Zn paired with a vacancy of O", "symbol": "Li_Zn–v_O", "method": "Plane-wave PAW DFT, in a supercell of 168 sites with one k-point away from Γ, Gaussian smearing of 0.01 eV and no symmetry, at 0 K and without vibrations, dispersion or spin–orbit coupling. Each charge starts from its own lowest site, structure and spin, which a search of many sites, rebonded shapes and random moves had found in r²SCAN and HSE06, without strain and with an older build. HSE06 relaxed the atoms to 0.005 eV/Å without strain, and to 0.01 at each strain of the series. DD-r²SCAN and r²SCAN each moved the atoms again, without strain. Each method has its own lattice and elastic constants, and its cutoff's middle is 510 eV in HSE06, 570 eV in DD-r²SCAN and 570 eV in r²SCAN. DD-r²SCAN is a dielectric-dependent global hybrid on r²SCAN, whose 24.7% of exact exchange is the inverse of r²SCAN's optical permittivity. Each relaxed cell was searched for lower electronic states. A strained one starts from the unstrained structure and magnetic order, so another form may come lower under strain. Dipoles come from the stress less the perfect supercell's, averaged over the defect's own symmetry. Charged formation energies have Kumagai and Oba's correction, with r²SCAN's static permittivity and its slope in the strain. Their dipoles take the band edge's own slope, in place of the program's estimated offset.", "known_error": "Against measurements, and as a share of their mean size, HSE06 missed the volumes of 12 dopants in Si, Ge, GaAs and diamond by 20% on average, the pressure shifts of 16 levels in Si, Ge, GaAs and InP by 19%, and the traceless dipoles of 6 defects in Si and diamond by 26%, with every clear sign right. Most of those levels' shifts are largely the band's own. No other host was checked, and so no oxide or nitride.", "definitions": "Strain and stress are positive in tension. The conventional cell's a lies along x and its b in the plane of x and y, and tensors are listed as xx, yy, zz, yz, xz and xy. The elastic dipole is minus the formation energy's slope in the strain, with the atoms' chemical potentials fixed. The relaxation volume is that energy's slope in the pressure, where 1 Å³ is 6.24 meV/GPa. It's the crystal's change of volume at a fixed number of sites. An atom's listed neighbours are only its nearest, and may leave out bonds that are over about a tenth longer. So these volumes and the series leave out the new site that a vacancy's atom may take elsewhere, which its formation volume and enthalpy would include. A charged defect's values depend on where its electrons go, and have the Fermi level tied to the valence band's top unless they name the conduction band. Where a strain splits either edge, dipoles and slopes take its mean, while the series takes the highest valence state and the lowest conduction one. Under biaxial strain the crystal is a film on the named plane with a free face, and under uniaxial stress a bar along the named direction with free sides, both by linear elasticity. The values hold only for the printed form and its copies under the host's symmetry. Any form on an unlike site or along an unlike bond wasn't strained, though it can lie close in energy and have slopes of the other sign.", "notes": [], "host_crystal": {"space_group": "P2/m", "a_b_c_Å": {"HSE06": [5.751, 3.292, 8.862], "DD-r²SCAN": [5.718, 3.272, 8.774], "r²SCAN": [5.758, 3.296, 8.828]}, "β_in_HSE06_degrees": 103.1, "volume_per_atom_Å3": {"HSE06": 11.67, "DD-r²SCAN": 11.42, "r²SCAN": 11.65}, "bulk_modulus_GPa": {"HSE06": 171, "DD-r²SCAN": 189, "r²SCAN": 176}, "elastic_constants_in_HSE06_GPa": {"C11": 278, "C12": 146, "C13": 133, "C15": 8, "C22": 283, "C23": 132, "C25": -10, "C33": 206, "C35": 2, "C44": 73, "C46": -11, "C55": 71, "C66": 66}, "band_gap_eV": {"HSE06": 3.03, "DD-r²SCAN": 4.2, "r²SCAN": 1.79}, "gap_under_pressure_meV_per_GPa": {"HSE06": 23.1, "DD-r²SCAN": 23.0, "r²SCAN": 19.7}, "dipole_to_add_per_unit_charge_for_the_conduction_band_in_HSE06_eV": [6.1, 8.3, 1.0, 0.0, 0.0, 0.0]}, "states": [{"charge": 1, "net_spin_μB": 0, "structure_in_HSE06": {"point_group_within_0.1_Å": "1", "in_words": "One Li has 4 O at 1.91 to 1.97 Å, and lies 0.37 Å from a site of Zn, which in the perfect crystal has 5 neighbours at a mean 2.06 Å. A site of O, which in the perfect crystal has 4 neighbours at a mean 2.12 Å, is empty, with 3 In at 2.21 to 2.39 Å and 1 Li at 2.36 Å from its middle. The host's other largest moves are O by 0.73 Å and In by 0.33 Å.", "nearest_atoms_Å": ["Li -0.03 -0.01 1.18", "O -0.99 -1.52 0.48", "O -1.03 1.63 1.21", "O -0.14 -0.05 3.15", "O 1.92 0.00 1.03", "In -1.04 -1.78 -1.90", "In 2.08 0.00 -2.31", "In -1.03 1.81 -2.35"]}, "Bader_charges_and_volumes_in_HSE06": "Li +0.89 e and 3.1 Å³; the perfect host's Ga +1.99 e and 8.0 Å³; the perfect host's In +1.98 e and 11.6 Å³; the perfect host's O -1.33 e and 13.1 Å³; the perfect host's Zn +1.35 e and 9.8 Å³", "elastic_dipole_eV": {"HSE06": [0.7, -1.7, -1.2, 1.2, 1.3, -0.5], "DD-r²SCAN": [0.4, -1.8, -2.1, 1.3, 1.3, -0.6], "r²SCAN": [0.3, -1.7, -1.5, 1.3, 0.9, -0.4]}, "relaxation_volume_Å3": {"HSE06": -0.8, "DD-r²SCAN": -1.2, "r²SCAN": -1.0}, "relaxation_volume_with_the_Fermi_level_at_the_conduction_band_Å3": {"HSE06": 2.9, "DD-r²SCAN": 2.5, "r²SCAN": 2.2}, "slopes_of_the_formation_energy": {"meV_per_%_of_biaxial_strain": {"(0 0 1)": {"HSE06": -6, "DD-r²SCAN": -12, "r²SCAN": -6}}, "meV_per_%_of_strain_under_uniaxial_stress": {"[1 0 0]": {"HSE06": -16, "DD-r²SCAN": -17, "r²SCAN": -14}}}}, {"charge": -1, "net_spin_μB": 0, "structure_in_HSE06": {"point_group_within_0.1_Å": "m", "in_words": "One Li has 4 O at 1.92 to 2.04 Å, and lies 0.37 Å from a site of Zn, which in the perfect crystal has 5 neighbours at a mean 2.06 Å. A site of O, which in the perfect crystal has 4 neighbours at a mean 2.12 Å, is empty, with 3 In at 1.99 to 2.07 Å and 1 Li at 2.36 Å from its middle.", "nearest_atoms_Å": ["Li -0.02 0.00 1.18", "O -1.04 -1.63 1.23", "O -1.04 1.63 1.24", "O 1.95 0.00 1.08", "In 1.80 0.00 -2.07", "O -0.12 0.00 3.22", "In -0.90 1.58 -2.12", "In -0.91 -1.59 -2.13"]}, "Bader_charges_and_volumes_in_HSE06": "Li +0.89 e and 3.1 Å³", "elastic_dipole_eV": {"HSE06": [-4.3, -1.5, -4.9, 0.0, -0.2, 0.0], "DD-r²SCAN": [-5.4, -2.6, -5.6, 0.0, -0.1, 0.0], "r²SCAN": [-4.5, -2.0, -5.7, 0.0, 0.1, 0.0]}, "relaxation_volume_Å3": {"HSE06": -3.7, "DD-r²SCAN": -4.1, "r²SCAN": -4.0}, "relaxation_volume_with_the_Fermi_level_at_the_conduction_band_Å3": {"HSE06": -7.4, "DD-r²SCAN": -7.7, "r²SCAN": -7.2}, "slopes_of_the_formation_energy": {"meV_per_%_of_biaxial_strain": {"(0 0 1)": {"HSE06": -5, "DD-r²SCAN": 11, "r²SCAN": -5}}, "meV_per_%_of_strain_under_uniaxial_stress": {"[1 0 0]": {"HSE06": 16, "DD-r²SCAN": 22, "r²SCAN": 15}}}}], "levels": [{"transition": "(+1/-1)", "notes": ["In r²SCAN it lies outside the gap."], "above_the_valence_band_eV": {"HSE06": 2.89, "DD-r²SCAN": 3.45, "r²SCAN": 1.88}, "growth_of_its_distance_from_the_valence_band_meV_per_GPa": {"HSE06": -9, "DD-r²SCAN": -9, "r²SCAN": -9}, "growth_of_its_distance_from_the_conduction_band_meV_per_GPa": {"HSE06": 32, "DD-r²SCAN": 32, "r²SCAN": 29}}], "agreement_of_the_methods": "Each of the defect's volumes and slopes has 3 methods. Of the 10 that aren't close to zero, they differ on the sign of 1 (the biaxial slope for the charge -1 on (0 0 1)), and their range is a median 20% of the largest size. They agree on the order of the charges' volumes.", "series_in_HSE06": {"hydrostatic_pressure": {"volume_change_%": [-1.5, 0.0, 1.5], "pressure_GPa": [2.68, 0.0, -2.45], "band_gap_eV": [3.092, 3.032, 2.974], "charge_+1": {"change_in_formation_energy_meV": [-22, 0, -2], "the_same_at_the_conduction_band_meV": [37, 0, -60], "mean_distance_from_Li_to_its_4_nearest_O_Å": [1.924, 1.942, 1.961], "mean_distance_from_an_empty_site_of_O_to_its_neighbours_Å": [2.3, 2.324, 2.351]}, "charge_-1": {"change_in_formation_energy_meV": [-71, 0, 50], "mean_distance_from_Li_to_its_4_nearest_O_Å": [1.951, 1.965, 1.978], "mean_distance_from_an_empty_site_of_O_to_its_neighbours_Å": [2.091, 2.12, 2.151]}, "(+1/-1)_above_the_valence_band_eV": [2.866, 2.89, 2.915]}, "biaxial_strain_on_(0 0 1)": {"strain_%": [-2.0, -1.0, 0.0, 1.0, 2.0], "stress_GPa": [-5.47, -2.64, 0.0, 2.47, 4.77], "volume_change_per_unit_strain": 0.71, "band_gap_eV": [3.303, 3.166, 3.032, 2.904, 2.783], "rise_of_the_valence_top_beyond_its_mean_slope_meV": [0, 0, 0, -1, -5], "charge_+1": {"change_in_formation_energy_meV": [-16, -4, 0, -12, -49], "the_same_at_the_conduction_band_meV": [255, 130, 0, -140, -298], "mean_distance_from_Li_to_its_4_nearest_O_Å": [1.912, 1.928, 1.942, 1.957, 1.971], "mean_distance_from_an_empty_site_of_O_to_its_neighbours_Å": [2.323, 2.325, 2.324, 2.325, 2.327]}, "charge_-1": {"change_in_formation_energy_meV": [-41, -7, 0, -16, -54], "mean_distance_from_Li_to_its_4_nearest_O_Å": [1.926, 1.945, 1.965, 1.983, 2.0], "mean_distance_from_an_empty_site_of_O_to_its_neighbours_Å": [2.111, 2.115, 2.12, 2.127, 2.138]}, "(+1/-1)_above_the_valence_band_eV": [2.877, 2.888, 2.89, 2.887, 2.887], "notes": ["At +2%, (+1/-1) lies in the conduction band, so the charge -1 isn't stable in the gap there, though the supercell holds it."]}, "uniaxial_stress_along_[1 0 0]": {"strain_%": [-1.0, 0.0, 1.0], "stress_GPa": [-1.73, 0.0, 1.7], "volume_change_per_unit_strain": 0.24, "band_gap_eV": [3.063, 3.032, 3.002], "charge_+1": {"change_in_formation_energy_meV": [12, 0, -18], "the_same_at_the_conduction_band_meV": [42, 0, -48], "mean_distance_from_Li_to_its_4_nearest_O_Å": [1.936, 1.942, 1.948], "mean_distance_from_an_empty_site_of_O_to_its_neighbours_Å": [2.324, 2.324, 2.325]}, "charge_-1": {"change_in_formation_energy_meV": [-21, 0, 10], "mean_distance_from_Li_to_its_4_nearest_O_Å": [1.956, 1.965, 1.972], "mean_distance_from_an_empty_site_of_O_to_its_neighbours_Å": [2.121, 2.12, 2.121]}, "(+1/-1)_above_the_valence_band_eV": [2.873, 2.89, 2.904]}}, "run_times": ["HSE06 relaxation and search for lower states of the perfect supercell, in the DFT code (168 atoms): 39 s on one H100.", "HSE06 relaxation and search for lower states, in the DFT code, 2 runs (167 atoms): 36 to 40 s each on one H200.", "HSE06 relaxations and searches for lower states under strain of the perfect supercell, in the DFT code, 3 runs (168 atoms): 62 to 110 s each on one H200.", "HSE06 relaxations and searches for lower states under strain, in the DFT code, 2 runs (167 atoms): 197 to 229 s each on one H200.", "DD-r²SCAN relaxation and search for lower states of the perfect supercell, in the DFT code (168 atoms): 48 s on one H200.", "DD-r²SCAN relaxation and search for lower states, in the DFT code, 2 runs (167 atoms): 49 to 52 s each on one H200.", "r²SCAN relaxation and search for lower states of the perfect supercell, in the DFT code (168 atoms): 88 s on 16 vCPUs (AMD EPYC).", "r²SCAN relaxation and search for lower states, in the DFT code, 2 runs (167 atoms): 84 to 88 s each on 16 vCPUs (AMD EPYC)."]}